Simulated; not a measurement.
{"material": "Pca2₁ ZrO₂(110) on Pm-3m BaSnO₃(110)", "family": "junctions of semiconductors and insulators", "design": {"substrate": "BaSnO3", "film": "ZrO2 Pca2_1", "fit": 1}, "method": "One abrupt interface between two stoichiometric slabs in vacuum, at 0 K, with the film strained to the substrate. Indices are on the axes of each space group's standard setting. Each crystal was relaxed beforehand in r²SCAN+rVV10 in VASP. The learned potential PET-MAD ranked its faces and endings, and with D3 chose the arrangement, and but for magnetic metals and some other magnets set the film's thinning and inner displacements and each slab's far face, which DFT holds as they are. r²SCAN+rVV10 in our DFT code (PAW, 480 eV, dipole correction) relaxed up to 6 Å on each side of the interface, and the same atoms of each slab alone, for up to three pairs of endings. The values are those of the pair with the highest work of separation less the cost of its two cuts, which is the potential's less what the bare slabs gain in DFT. Band edges are those of the unstrained bulk crystals in HSE06, plus any spin–orbit shift from r²SCAN in VASP, lined up by the atoms' potentials in each slab's middle, and followed to the interface along any field there.", "check_against_measurements": {"summary": "The valence offsets were compared with published measurements on 103 pairs, whatever face was measured, and the conduction offsets on 40, many of them derived from measured gaps. They were 0.91 and 0.93 eV off (root mean square). Half of the valence offsets were within 0.38 eV, but 19 missed by over 1 eV, and the worst by 3.9 eV. Sorted afterwards, those with a face that is said to be made neutral by a partly filled plane, or with a warning of a field, did no better than predicting no change, and those with a gap of over 6 eV were about 1.2 eV off. The work and the dipole are unchecked. About a fifth of the library was added after this comparison: most of its magnets, ordered alloys and semimetals, every crystal of over 24 atoms, and those with Pr, Nd or a noble gas.", "properties": {"valence offset": {"bar": "missed, with a mean error in a change of 0.92 eV, against a bar of 0.35 and 1.76 for predicting no change", "least_change_taken_as_resolved": "0.95 eV"}, "conduction offset": {"bar": "missed, with a mean error in a change of 0.70 eV, against a bar of 0.35 and 1.42 for predicting no change", "least_change_taken_as_resolved": "0.95 eV"}}}, "warnings": ["Nothing tests how far the two crystals would react in time, or whether this interface could be grown. Other faces, endings or oxygen contents can give very different values."], "caution": "Some of these results are doubtful; see the notes after them.", "substrate": {"formula": "BaSnO3", "space_group": "Pm-3m", "lattice_lengths_A": [4.123, 4.123, 4.123], "face": "(110)", "cells_in_the_ending": 1, "outer_planes_before_relaxing": "O, BaSnO at 1.5 Å, O₂ at 2.9 Å (the cut goes through a plane of O₂, and leaves it partly filled, with O)", "on_the_relaxed_bare_face": "each element's outermost atom lies at a depth of 0.0 Å for O, 1.0 Å for Ba and 1.2 Å for Sn", "hse06_gap_eV": 2.58, "r2scan_rvv10_gap_without_spin_orbit_coupling_eV": 1.63, "spin_orbit_coupling_included": true, "bare_ionisation_energy_eV": 7.58, "bare_electron_affinity_eV": 5.0}, "film": {"formula": "ZrO2", "space_group": "Pca2_1", "lattice_lengths_A": [5.272, 5.064, 5.085], "face": "(110)", "cells_in_the_ending": 1, "outer_planes_before_relaxing": "O, Zr₂O at 0.6 Å, O₂ at 0.9 Å, ZrO₃ at 2.4 Å", "on_the_relaxed_bare_face": "each element's outermost atom lies at a depth of 0.0 Å for O and 0.8 Å for Zr", "note": "The lattice lengths are the unstrained crystal's, and the bare levels the strained film's.", "hse06_gap_eV": 5.5, "r2scan_rvv10_gap_without_spin_orbit_coupling_eV": 4.39, "spin_orbit_coupling_included": true, "bare_ionisation_energy_eV": 7.1, "bare_electron_affinity_eV": 1.6}, "fit": "2 cells of ZrO₂(110) on 3 of BaSnO₃(110), with [1-10] along [1-11], in 72.1 Å² and 225 atoms; the film is strained by −0.7% and −2.3% in the plane and +1.3% along its normal", "values": {"valence_offset_eV": -0.1, "conduction_offset_eV": 2.82, "work_of_separation_J_per_m2": 2.14, "shortest_distance_across_A": 2.0, "interface_dipole_eV": -0.59, "alignment": "between types I and II, as the two valence edges are nearly level"}, "standard_errors": {}, "definitions": {"valence_offset_eV": "The film's valence edge less the substrate's.", "conduction_offset_eV": "The film's conduction edge less the substrate's.", "work_of_separation_J_per_m2": "The energy to part the interface into two relaxed slabs, with the film still strained.", "shortest_distance_across_A": "The shortest distance between an atom of the substrate and one of the film.", "interface_dipole_eV": "How far joining raises the film's levels against the substrate's, from where a common vacuum level puts them."}, "search": ["the learned potential PET-MAD, with D3's dispersion, relaxed 64 placings of 2 pairs of endings, and has a work of separation of 2.21 J/m² for this one", "BaSnO₃ ends, before relaxing and in one cell of its face, in O, BaSnO at 1.5 Å, O₂ at 2.9 Å (the cut goes through a plane of O₂, and leaves it partly filled, with O)", "ZrO₂ ends, before relaxing and in one cell of its face, in O, Zr₂O at 0.6 Å, O₂ at 0.9 Å, ZrO₃ at 2.4 Å"], "other_endings": ["in the same DFT with ZrO₂ ending in ZrO₃, Zr at 0.4 Å, O at 0.9 Å, O at 1.3 Å, which ranks 0.17 J/m² behind: valence offset +0.26 eV, conduction offset +3.18 eV, dipole −0.38 eV and work of separation 1.96 J/m², with a bare ionisation energy of 6.94 eV for ZrO₂ and O–Sn nearest across (its joined cell's furthest atom, of O, moved 2.33 Å; less sure, for a rearranged joined cell and the start of a reaction or of mixing)"], "bonding": "shortest distance across 2.00 Å (Zr–O, the film's atom first); contacts within 1.17 times their covalent radii and 0.7 Å of both atoms' shortest: Zr–O 5.5 per nm² at 2.00–2.19 Å, O–Sn 2.8 per nm² at 2.01–2.02 Å, O–Ba 4.2 per nm² at 2.66–2.99 Å", "structure": {"cell_A": [[4.123, 5.831, 0.0], [-8.247, 5.831, 0.0], [0.0, 0.0, 53.76]], "symbols": "O Ba Sn O O O Ba Sn O O O Ba Sn O O O Ba Sn O O O Ba Sn O O O Ba Sn O O O Ba Sn O O O Ba Sn O O O Ba Sn O O O Ba Sn O O O Ba Sn O O O Ba Sn O O O Ba Sn O O O Ba Sn O O O Ba Sn O O O Ba Sn O O O Ba Sn O O O Ba Sn O O O Ba Sn O O O Ba Sn O O O Ba Sn O O O Zr Zr O O O O O O Zr Zr O O Zr Zr O O O O O O Zr Zr O O Zr Zr O O O O O O Zr Zr O O Zr Zr O O O O O O Zr Zr O O Zr Zr O O O O O O Zr Zr O O Zr Zr O O O O O O Zr Zr O O Zr Zr O O O O O O Zr Zr O O Zr Zr O O O O O O Zr Zr O O Zr Zr O O O O O O Zr Zr O O Zr Zr O O O O O O Zr Zr O", "substrate_atoms": 105, "positions_from_the_learned_potential_A": [[-6.18, 4.47, 7.35], [-4.12, 5.68, 8.36], [-2.06, 8.81, 8.6], [-4.12, 8.45, 8.51], [-2.06, 7.14, 9.8], [-2.07, 10.06, 10.17], [-4.13, 8.72, 11.48], [-2.06, 5.83, 11.44], [-4.12, 5.85, 11.43], [-2.06, 10.2, 12.91], [-2.06, 7.29, 12.91], [-4.12, 5.83, 14.36], [-2.06, 8.75, 14.36], [-4.12, 8.75, 14.36], [-2.06, 7.29, 15.82], [-2.06, 10.2, 15.82], [-4.12, 8.75, 17.28], [-2.06, 5.83, 17.28], [-4.12, 5.83, 17.28], [-2.06, 10.2, 18.74], [-2.06, 7.29, 18.74], [-4.12, 5.83, 20.19], [-2.06, 8.75, 20.19], [-4.12, 8.75, 20.19], [-2.06, 7.29, 21.65], [-2.06, 10.2, 21.65], [-4.14, 8.72, 23.09], [-2.06, 5.83, 23.09], [-4.13, 5.79, 23.13], [-2.25, 10.06, 24.55], [-2.14, 7.27, 24.69], [-3.96, 5.72, 26.07], [-1.96, 8.74, 26.12], [-4.59, 8.38, 26.82], [-6.18, 4.59, 27.22], [2.06, 4.47, 7.35], [-4.12, 11.52, 8.36], [2.06, 2.97, 8.6], [0.0, 2.62, 8.51], [-6.18, 7.14, 9.8], [2.06, 4.23, 10.17], [-0.0, 2.89, 11.48], [-6.19, 5.83, 11.44], [-0.0, 0.02, 11.43], [2.06, 4.37, 12.91], [-6.18, 7.29, 12.91], [0.0, 0.0, 14.36], [-6.18, 8.75, 14.36], [-0.0, 2.92, 14.36], [-6.18, 7.29, 15.82], [2.06, 4.37, 15.82], [-0.0, 2.92, 17.28], [-6.18, 5.83, 17.28], [0.0, 0.0, 17.28], [2.06, 4.37, 18.74], [-6.18, 7.29, 18.74], [0.0, 0.0, 20.19], [2.06, 2.92, 20.19], [-0.0, 2.92, 20.19], [-6.18, 7.29, 21.65], [2.06, 4.37, 21.65], [-0.02, 2.9, 23.03], [-6.19, 5.82, 23.16], [0.01, 0.02, 23.14], [2.18, 4.4, 24.66], [-6.01, 7.2, 24.72], [4.08, 5.78, 26.12], [1.87, 2.99, 26.1], [0.02, 2.53, 25.68], [1.35, 4.3, 27.59], [-2.06, 4.47, 7.35], [0.0, 5.68, 8.36], [-2.06, 2.97, 8.6], [0.0, 8.45, 8.51], [2.06, 7.14, 9.8], [-2.07, 4.23, 10.17], [-0.0, 8.72, 11.48], [2.06, 5.83, 11.44], [-0.0, 5.85, 11.43], [-2.06, 4.37, 12.91], [2.06, 7.29, 12.91], [-0.0, 5.83, 14.36], [-2.06, 2.92, 14.36], [0.0, 8.75, 14.36], [-2.06, 1.46, 15.82], [-2.06, 4.37, 15.82], [-0.0, 8.75, 17.28], [2.06, 5.83, 17.28], [-0.0, 5.83, 17.28], [-2.06, 4.37, 18.74], [-2.06, 1.46, 18.74], [-0.0, 5.83, 20.19], [-2.06, 2.92, 20.19], [-0.0, 8.75, 20.19], [-2.06, 1.46, 21.65], [-2.06, 4.37, 21.65], [-4.12, 2.94, 23.06], [2.08, 5.84, 23.09], [0.0, 5.82, 23.11], [-2.06, 4.35, 24.46], [-2.12, 1.52, 24.44], [0.12, 6.07, 25.89], [-1.96, 2.96, 25.93], [-4.06, 2.99, 25.97], [-1.43, 4.54, 27.09], [-7.43, 6.45, 46.41], [3.51, 5.19, 45.6], [-6.62, 8.01, 45.45], [1.52, 4.25, 45.53], [2.47, 6.85, 45.32], [-4.69, 8.69, 45.49], [0.3, 2.61, 43.95], [-3.85, 10.99, 43.87], [-5.9, 6.92, 43.83], [0.3, 4.78, 43.86], [-1.72, 1.89, 43.54], [1.82, 5.78, 42.97], [-5.18, 8.99, 42.65], [-6.83, 7.83, 42.03], [-4.73, 10.8, 41.88], [-0.59, 1.34, 41.78], [0.48, 3.87, 41.72], [-6.84, 5.61, 41.68], [2.31, 5.43, 40.24], [-5.97, 7.85, 40.21], [-3.96, 9.71, 40.12], [-1.88, 1.7, 40.0], [0.26, 4.71, 39.87], [-0.28, 2.74, 39.33], [-7.31, 5.92, 38.9], [-4.86, 10.58, 38.35], [-6.86, 7.77, 38.22], [1.39, 4.15, 38.1], [2.47, 6.67, 38.02], [-4.85, 8.41, 37.99], [0.17, 2.4, 36.54], [-3.99, 10.65, 36.51], [-6.1, 6.68, 36.42], [0.1, 4.5, 36.3], [-1.88, 1.67, 36.17], [1.7, 5.54, 35.62], [-5.33, 8.72, 35.2], [-7.0, 7.55, 34.65], [-4.88, 10.57, 34.52], [-0.76, 1.11, 34.4], [0.32, 3.63, 34.32], [-7.0, 5.38, 34.29], [2.15, 5.19, 32.86], [-6.16, 7.59, 32.83], [-4.06, 9.56, 32.68], [2.1, 7.26, 32.62], [0.04, 4.44, 32.47], [-0.4, 2.46, 32.02], [-7.16, 5.59, 31.1], [-4.99, 10.3, 30.93], [1.12, 1.85, 30.68], [1.23, 4.01, 30.73], [2.65, 6.36, 30.64], [-5.1, 8.16, 30.69], [-0.2, 2.42, 29.2], [-3.94, 9.83, 29.21], [-6.26, 6.96, 28.81], [-0.34, 4.41, 28.8], [-2.21, 1.74, 29.17], [2.13, 7.23, 27.23], [-3.31, 3.54, 46.41], [-0.62, 8.1, 45.6], [-2.49, 5.09, 45.45], [-2.61, 7.17, 45.53], [-1.65, 9.77, 45.32], [-0.56, 5.78, 45.49], [-3.82, 5.52, 43.95], [0.27, 8.07, 43.87], [-1.77, 4.01, 43.83], [-3.82, 7.69, 43.86], [-5.84, 4.81, 43.54], [-2.31, 8.69, 42.97], [-1.06, 6.08, 42.65], [-2.71, 4.91, 42.03], [-0.61, 7.88, 41.88], [-4.71, 4.26, 41.78], [-3.64, 6.78, 41.72], [-2.71, 2.7, 41.68], [-1.81, 8.35, 40.24], [-1.85, 4.94, 40.21], [0.17, 6.8, 40.12], [-6.0, 4.62, 40.0], [-3.86, 7.62, 39.87], [-4.4, 5.66, 39.33], [-3.19, 3.01, 38.9], [-0.73, 7.67, 38.35], [-2.74, 4.85, 38.22], [-2.74, 7.06, 38.1], [-1.65, 9.58, 38.02], [-0.73, 5.5, 37.99], [-3.96, 5.31, 36.54], [0.13, 7.73, 36.51], [-1.98, 3.77, 36.42], [-4.02, 7.42, 36.3], [-6.0, 4.59, 36.17], [-2.43, 8.45, 35.62], [-1.21, 5.81, 35.2], [-2.88, 4.64, 34.65], [-0.76, 7.65, 34.52], [-4.88, 4.03, 34.4], [-3.8, 6.55, 34.32], [-2.88, 2.46, 34.29], [-1.95, 8.16, 32.83], [-2.09, 4.62, 32.82], [-0.01, 6.56, 32.7], [-6.12, 4.39, 32.62], [-4.05, 7.42, 32.49], [-4.55, 5.47, 32.01], [-3.14, 2.55, 31.24], [-0.88, 7.32, 30.89], [-3.1, 4.67, 30.73], [-2.89, 7.01, 30.72], [-1.3, 9.37, 30.54], [-1.08, 5.13, 30.68], [-4.15, 5.58, 29.08], [0.06, 6.65, 29.14], [-2.44, 3.68, 29.1], [-4.16, 7.69, 28.84], [-6.14, 4.93, 29.18], [-2.4, 7.57, 27.71]], "relaxed_positions_A": [[-6.18, 4.47, 7.35], [-4.12, 5.68, 8.36], [-2.06, 8.81, 8.6], [-4.12, 8.45, 8.51], [-2.06, 7.14, 9.8], [-2.07, 10.06, 10.17], [-4.13, 8.72, 11.48], [-2.06, 5.83, 11.44], [-4.12, 5.85, 11.43], [-2.06, 10.2, 12.91], [-2.06, 7.29, 12.91], [-4.12, 5.83, 14.36], [-2.06, 8.75, 14.36], [-4.12, 8.75, 14.36], [-2.06, 7.29, 15.82], [-2.06, 10.2, 15.82], [-4.12, 8.75, 17.28], [-2.06, 5.83, 17.28], [-4.12, 5.83, 17.28], [-2.06, 10.2, 18.74], [-2.06, 7.29, 18.74], [-4.12, 5.83, 20.19], [-2.06, 8.75, 20.19], [-4.12, 8.75, 20.19], [-2.06, 7.29, 21.65], [-2.06, 10.2, 21.65], [-4.14, 8.71, 23.1], [-2.06, 5.84, 23.1], [-4.13, 5.79, 23.11], [-2.25, 10.06, 24.54], [-2.14, 7.27, 24.67], [-3.95, 5.72, 26.09], [-1.96, 8.75, 26.12], [-4.59, 8.39, 26.8], [-6.17, 4.6, 27.21], [2.06, 4.47, 7.35], [-4.12, 11.52, 8.36], [2.06, 2.97, 8.6], [0.0, 2.62, 8.51], [-6.18, 7.14, 9.8], [2.06, 4.23, 10.17], [-0.0, 2.89, 11.48], [-6.19, 5.83, 11.44], [-0.0, 0.02, 11.43], [2.06, 4.37, 12.91], [-6.18, 7.29, 12.91], [0.0, 0.0, 14.36], [-6.18, 8.75, 14.36], [0.0, 2.92, 14.36], [-6.18, 7.29, 15.82], [2.06, 4.37, 15.82], [0.0, 2.92, 17.28], [-6.18, 5.83, 17.28], [0.0, 0.0, 17.28], [2.06, 4.37, 18.74], [-6.18, 7.29, 18.74], [0.0, 0.0, 20.19], [2.06, 2.92, 20.19], [0.0, 2.92, 20.19], [-6.18, 7.29, 21.65], [2.06, 4.37, 21.65], [-0.01, 2.89, 23.04], [-6.19, 5.82, 23.17], [0.01, 0.02, 23.12], [2.17, 4.39, 24.65], [-6.02, 7.2, 24.7], [4.07, 5.77, 26.15], [1.86, 2.99, 26.11], [0.02, 2.52, 25.68], [1.35, 4.32, 27.57], [-2.06, 4.47, 7.35], [0.0, 5.68, 8.36], [-2.06, 2.97, 8.6], [0.0, 8.45, 8.51], [2.06, 7.14, 9.8], [-2.07, 4.23, 10.17], [-0.0, 8.72, 11.48], [2.06, 5.83, 11.44], [-0.0, 5.85, 11.43], [-2.06, 4.37, 12.91], [2.06, 7.29, 12.91], [0.0, 5.83, 14.36], [-2.06, 2.92, 14.36], [0.0, 8.75, 14.36], [-2.06, 1.46, 15.82], [-2.06, 4.37, 15.82], [0.0, 8.75, 17.28], [2.06, 5.83, 17.28], [0.0, 5.83, 17.28], [-2.06, 4.37, 18.74], [-2.06, 1.46, 18.74], [0.0, 5.83, 20.19], [-2.06, 2.92, 20.19], [0.0, 8.75, 20.19], [-2.06, 1.46, 21.65], [-2.06, 4.37, 21.65], [-4.12, 2.94, 23.08], [2.08, 5.84, 23.1], [0.0, 5.83, 23.1], [-2.06, 4.34, 24.45], [-2.12, 1.52, 24.43], [0.12, 6.08, 25.89], [-1.96, 2.96, 25.94], [-4.06, 2.99, 25.95], [-1.42, 4.55, 27.08], [-7.44, 6.46, 46.4], [3.5, 5.19, 45.59], [-6.62, 8.01, 45.44], [1.51, 4.25, 45.52], [2.47, 6.85, 45.31], [-4.69, 8.7, 45.48], [0.3, 2.61, 43.94], [-3.86, 10.99, 43.86], [-5.9, 6.93, 43.82], [0.3, 4.78, 43.85], [-1.72, 1.89, 43.53], [1.81, 5.78, 42.96], [-5.18, 8.99, 42.64], [-6.83, 7.83, 42.02], [-4.74, 10.8, 41.88], [-0.59, 1.34, 41.77], [0.48, 3.87, 41.71], [-6.84, 5.62, 41.67], [2.31, 5.43, 40.23], [-5.97, 7.85, 40.2], [-3.96, 9.72, 40.12], [-1.88, 1.71, 39.99], [0.26, 4.71, 39.86], [-0.28, 2.74, 39.32], [-7.31, 5.93, 38.89], [-4.86, 10.59, 38.34], [-6.87, 7.77, 38.21], [1.38, 4.15, 38.09], [2.47, 6.67, 38.01], [-4.86, 8.41, 37.98], [0.16, 2.4, 36.53], [-4.0, 10.65, 36.5], [-6.1, 6.68, 36.42], [0.1, 4.5, 36.29], [-1.88, 1.68, 36.16], [1.69, 5.54, 35.62], [-5.33, 8.72, 35.19], [-7.0, 7.56, 34.64], [-4.89, 10.57, 34.51], [-0.76, 1.12, 34.39], [0.32, 3.64, 34.31], [-7.0, 5.38, 34.28], [2.15, 5.19, 32.84], [-6.16, 7.6, 32.82], [-4.06, 9.57, 32.66], [2.09, 7.26, 32.62], [0.03, 4.45, 32.46], [-0.41, 2.47, 32.0], [-7.15, 5.59, 31.08], [-4.99, 10.3, 30.92], [1.11, 1.86, 30.67], [1.22, 4.02, 30.7], [2.66, 6.36, 30.62], [-5.11, 8.16, 30.68], [-0.21, 2.43, 29.18], [-3.94, 9.83, 29.19], [-6.27, 6.97, 28.78], [-0.33, 4.42, 28.81], [-2.23, 1.75, 29.18], [2.12, 7.23, 27.22], [-3.31, 3.54, 46.4], [-0.62, 8.11, 45.59], [-2.5, 5.1, 45.44], [-2.61, 7.17, 45.52], [-1.66, 9.77, 45.31], [-0.57, 5.78, 45.48], [-3.82, 5.53, 43.94], [0.27, 8.08, 43.86], [-1.78, 4.01, 43.82], [-3.82, 7.7, 43.85], [-5.84, 4.81, 43.53], [-2.31, 8.7, 42.96], [-1.06, 6.08, 42.64], [-2.71, 4.92, 42.02], [-0.61, 7.89, 41.88], [-4.71, 4.26, 41.77], [-3.64, 6.79, 41.71], [-2.72, 2.7, 41.67], [-1.82, 8.35, 40.23], [-1.85, 4.94, 40.2], [0.16, 6.8, 40.12], [-6.0, 4.62, 39.99], [-3.86, 7.62, 39.86], [-4.41, 5.66, 39.32], [-3.19, 3.01, 38.89], [-0.74, 7.67, 38.34], [-2.74, 4.86, 38.21], [-2.74, 7.06, 38.09], [-1.66, 9.59, 38.01], [-0.73, 5.5, 37.98], [-3.96, 5.32, 36.53], [0.13, 7.74, 36.5], [-1.98, 3.77, 36.42], [-4.02, 7.42, 36.29], [-6.01, 4.59, 36.16], [-2.43, 8.46, 35.62], [-1.21, 5.81, 35.19], [-2.88, 4.64, 34.64], [-0.76, 7.66, 34.51], [-4.88, 4.03, 34.39], [-3.8, 6.55, 34.31], [-2.88, 2.47, 34.28], [-1.95, 8.16, 32.81], [-2.1, 4.62, 32.81], [-0.01, 6.56, 32.69], [-6.12, 4.39, 32.62], [-4.06, 7.42, 32.48], [-4.56, 5.48, 31.99], [-3.14, 2.54, 31.21], [-0.89, 7.32, 30.89], [-3.1, 4.67, 30.72], [-2.9, 7.02, 30.7], [-1.29, 9.37, 30.52], [-1.08, 5.14, 30.67], [-4.16, 5.59, 29.06], [0.06, 6.66, 29.13], [-2.45, 3.7, 29.07], [-4.17, 7.69, 28.83], [-6.14, 4.94, 29.17], [-2.4, 7.57, 27.68]], "largest_force_eV_per_A": 0.05}, "notes_on_the_results": {"warnings": ["BaSnO₃'s bare levels, and so the dipole, are those of its partly filled plane, and may be far from a real surface's. So may the line-up, where the crystals hardly bond.", "The joined cell has rearranged, moving an atom of O in ZrO₂ by 2.2 Å, and another search could end elsewhere.", "The crystals have begun to react or mix, and the values include that. These atoms have lost at least half of their shortest bonds to their own crystal, and are bonded to the other: 1 O of BaSnO₃ (from Sn to Zr) and 2 O of ZrO₂ (from Zr to Sn)."]}, "run_times": ["structure search with the learned potential PET-MAD and D3 (225 atoms): 791 s on 16 vCPUs (AMD EPYC).", "r²SCAN+rVV10 potentials and edges of a bulk crystal in our DFT code, 2 runs (5 to 12 atoms): 8 s each on 16 vCPUs (AMD EPYC, Intel Xeon).", "HSE06 band edges of a bulk crystal in our DFT code, 2 runs (5 to 12 atoms): 6 to 8 s each on 16 vCPUs (AMD EPYC).", "r²SCAN+rVV10 relaxation of a slab in our DFT code, 5 runs (105 to 225 atoms): 68 to 616 s each on 16 vCPUs (AMD EPYC, Intel Xeon).", "r²SCAN+rVV10 single point of a slab in our DFT code, 5 runs (105 to 225 atoms): 30 to 264 s each on 16 vCPUs (AMD EPYC)."]}